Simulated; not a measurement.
{"formula": "Rb3VO3S", "space_group": "P2_1/m", "property": "elastic stiffness", "method": {"name": "r²SCAN, from the stresses under strains of about 1% with the atoms relaxed, at 0 K", "program": "dft", "known_error": "In our tests of r²SCAN on semiconductors and insulators without moments, the bulk modulus was typically 6% from the measured one (167 crystals), and the shear modulus 4%, mostly too high (57)."}, "notes": ["The constants are the independent ones, in Voigt's notation, with x along a and y in the plane of a and b.", "The first three moduli are a polycrystal's, as Hill's means of Reuss's and Voigt's bounds, and they give the sound speeds and the Debye temperature. The hydrostatic bulk modulus is a single crystal's, in the limit of zero pressure. The minimum conductivity is Cahill's estimate of what vibrations alone would carry in the same solid fully disordered, at high temperature, and isn't the crystal's.", "An elastically stable crystal can still have unstable vibrations.", "The remaining notes are on the crystal's structure and ground state.", "In a chromate or an alkali metal's vanadate, the gap in r²SCAN can be too wide, as four were by 15 to 23% in our tests."], "structure": {"cell": {"a": 6.725, "b": 6.073, "c": 9.164, "beta": 101.48}, "sites": [["Rb", "2e", 0.1806, 0.25, 0.0312], ["Rb", "2e", 0.2449, 0.25, 0.509], ["Rb", "2e", 0.7072, 0.25, 0.2272], ["V", "2e", 0.8067, 0.25, 0.7076], ["O", "2e", 0.692, 0.25, 0.5262], ["O", "4f", 0.0466, 0.5234, 0.2521], ["S", "2e", 0.5729, 0.25, 0.8515]], "relaxed_in": "r²SCAN", "starting_structure": "a guess, made by putting other elements into another crystal's structure, and relaxing or resizing it with learned potentials"}, "values": {"bulk_modulus_GPa": 25.0, "shear_modulus_GPa": 14.4, "young_modulus_GPa": 36.3, "poisson_ratio": 0.26, "elastically_stable": true, "elastic_constants_GPa": {"C11": 31.4, "C12": 10.9, "C13": 18.8, "C22": 51.0, "C23": 19.9, "C33": 57.5, "C44": 16.5, "C55": 14.9, "C66": 12.8, "C15": 3.3, "C25": 0.9, "C35": -1.0, "C46": -0.8}, "density_g_per_cm3": 3.51, "hydrostatic_bulk_modulus_GPa": 23.5, "bulk_modulus_bounds_GPa": [23.5, 26.6], "shear_modulus_bounds_GPa": [14.0, 14.9], "universal_anisotropy_index": 0.44, "bulk_over_shear_modulus": 1.73, "young_moduli_along_x_y_z_GPa": [24.0, 43.3, 41.9], "linear_compressibilities_along_x_y_z_per_TPa": [25.4, 12.5, 4.68], "longitudinal_sound_speed_km_per_s": 3.55, "transverse_sound_speed_km_per_s": 2.03, "mean_sound_speed_km_per_s": 2.25, "debye_temperature_K": 236, "minimum_lattice_thermal_conductivity_W_per_m_K": 0.52}, "ground_state": {"method": "r²SCAN", "program": "dft", "energy_above_hull_meV_per_atom": 0, "magnetic_order": "none"}, "run_times": {"this_property": ["r²SCAN relaxation in a fixed cell for the elastic constants, 9 runs (16 atoms, 60 k-points): from 11 s (2 steps) to 30 s (5 steps) on 16 vCPUs (Intel Xeon), summing to 3.0 min."]}}